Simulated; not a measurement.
{"material": "I4/mcm Mo₅Si₃(110) on P4₂/mnm TiO₂(100)", "family": "metals on semiconductors and insulators", "design": {"substrate": "TiO2", "film": "Mo5Si3", "fit": 1}, "method": "One abrupt interface between two stoichiometric slabs in vacuum, at 0 K, with the film strained to the substrate. Indices are on the axes of each space group's standard setting. Each crystal was relaxed beforehand in r²SCAN+rVV10 in VASP. The learned potential PET-MAD ranked its faces and endings, and with D3 chose the arrangement, and but for magnetic metals and some other magnets set the film's thinning and inner displacements and each slab's far face, which DFT holds as they are. r²SCAN+rVV10 in our DFT code (PAW, 480 eV, dipole correction) relaxed up to 6 Å on each side of the interface, and the same atoms of each slab alone, for up to three pairs of endings. The values are those of the pair with the highest work of separation less the cost of its two cuts, which is the potential's less what the bare slabs gain in DFT. Band edges are those of the unstrained bulk crystals in HSE06, plus any spin–orbit shift from r²SCAN in VASP, lined up by the atoms' potentials in each slab's middle, and followed to the interface along any field there.", "check_against_measurements": {"summary": "The barriers were compared with published measurements on 249 pairs, whatever face was measured and with a pair's two barriers related by its measured gap, and were 0.45 eV off for electrons and 0.53 for holes (root mean square), with the largest misses on wide gaps. Their differences between two substrates under one metal beat predicting none, though for electrons only narrowly without the gaps of over 5 eV, but those between two metals on one substrate didn't: they were 0.44 eV off against 0.38, though 70% of those measured at 0.2 eV or more had the right sign. The works were compared with those of 62 pairs, mostly from liquid drops on ceramics or glass and then raised by 28% (the median by which the solid metals' calculated surface energies exceed their liquids' measured surface tensions), and were 0.76 J/m² too high on average, most of all on nitrides, SiC and diamond, and their differences were worse than predicting none (1.04 against 0.54 J/m²). The dipole is unchecked. Where two metals' barriers were calculated to differ by 0.65 eV or more, the measured difference was typically a third of that, so a ranking of metals is the calculation's, and may not hold in real contacts. The 25 electron barriers that were calculated at 0.6 eV or less, with 1.5 eV or more for holes, were 0.5 eV too low on average. About a fifth of the library was added after this comparison: most of its magnets, ordered alloys and semimetals, every crystal of over 24 atoms, and those with Pr, Nd or a noble gas. Eleven electron barriers with those metals, seven of them Cr's, were then 0.77 eV off, or 0.43 without Cr on BN, which was 2.2 eV too low. Three more were stopped unfinished.", "properties": {"electron barrier": {"bar": "missed, with an error in a change of substrate of 0.63 eV, against a bar of 0.40 and 1.31 for predicting no change", "least_change_taken_as_resolved": "0.65 eV"}, "hole barrier": {"bar": "missed, with an error in a change of substrate of 0.80 eV, against a bar of 0.40 and 1.71 for predicting no change", "least_change_taken_as_resolved": "0.8 eV"}}, "failed": {"a barrier's change between two metals on one substrate": "an error of 0.44 eV, against a bar of 0.40 and 0.38 for predicting no change", "work of separation": "an error in a change of 1.04 J/m², against a bar of 0.45 and 0.54 for predicting no change"}}, "known_limit": "Against measurements of liquid metals on crystals with a gap, this method's works of separation did worse than predicting no change. They are those of ideal, clean faces, and can be many times the measured ones, above all on diamond, SiC and nitrides.", "warnings": ["Nothing tests how far the two crystals would react in time, or whether this interface could be grown. Other faces, endings or oxygen contents can give very different values."], "caution": "Some of these results are doubtful; see the notes after them.", "substrate": {"formula": "TiO2", "space_group": "P4_2/mnm", "lattice_lengths_A": [4.587, 4.587, 2.957], "face": "(100)", "cells_in_the_ending": 1, "outer_planes_before_relaxing": "O, Ti at 0.9 Å, O at 1.8 Å, O at 2.3 Å", "on_the_relaxed_bare_face": "each element's outermost atom lies at a depth of 0.0 Å for O and 1.0 Å for Ti", "hse06_gap_eV": 3.37, "r2scan_rvv10_gap_without_spin_orbit_coupling_eV": 2.21, "spin_orbit_coupling_included": false, "bare_ionisation_energy_eV": 8.38, "bare_electron_affinity_eV": 5.0}, "film": {"formula": "Mo5Si3", "space_group": "I4/mcm", "lattice_lengths_A": [9.634, 9.634, 4.892], "face": "(110)", "cells_in_the_ending": 1, "outer_planes_before_relaxing": "Mo₂Si, Mo₂ at 1.0 Å, Mo₂Si₂ at 2.4 Å", "on_the_relaxed_bare_face": "each element's outermost atom lies at a depth of 0.0 Å for Si and 0.2 Å for Mo", "note": "The lattice lengths are the unstrained crystal's, and the bare levels the strained film's.", "bare_work_function_eV": 4.53}, "fit": "2 cells of Mo₅Si₃(110) on 5 of TiO₂(100), with [1-1-1] along [012], in 67.8 Å² and 184 atoms; the film is strained by +3.5% and −1.7% in the plane and −0.7% along its normal", "values": {"electron_barrier_eV": 0.46, "hole_barrier_eV": 2.91, "work_of_separation_J_per_m2": 1.5, "shortest_distance_across_A": 1.98, "interface_dipole_eV": -0.93}, "standard_errors": {"electron_barrier_eV": 0.2, "hole_barrier_eV": 0.2, "interface_dipole_eV": 0.2}, "definitions": {"electron_barrier_eV": "The substrate's conduction edge less the Fermi level.", "hole_barrier_eV": "The Fermi level less the substrate's valence edge.", "work_of_separation_J_per_m2": "The energy to part the interface into two relaxed slabs, with the film still strained.", "shortest_distance_across_A": "The shortest distance between an atom of the substrate and one of the film.", "interface_dipole_eV": "How far joining raises the film's levels against the substrate's, from where a common vacuum level puts them.", "standard_errors": "Rough allowances for tied endings, a field in a slab, charge in r²SCAN's bands or a semimetal's gap on the k-mesh. They aren't statistical, and leave out the method's own error."}, "search": ["the learned potential PET-MAD, with D3's dispersion, relaxed 30 placings of 3 pairs of endings, and has a work of separation of 1.76 J/m² for this one", "TiO₂ ends, before relaxing and in one cell of its face, in O, Ti at 0.9 Å, O at 1.8 Å, O at 2.3 Å", "Mo₅Si₃ ends, before relaxing and in one cell of its face, in Mo₂Si, Mo₂ at 1.0 Å, Mo₂Si₂ at 2.4 Å"], "other_endings": ["in the same DFT with Mo₅Si₃ ending in Si, Mo₂Si at 1.0 Å, Mo₂ at 2.0 Å (the cut goes through a plane of Si₂, and leaves it partly filled, with Si), which ranks 0.33 J/m² behind: electron barrier 0.46 eV, hole barrier 2.91 eV, dipole −0.59 eV and work of separation 1.31 J/m², with a bare work function of 4.87 eV for Mo₅Si₃ and Si–O nearest across (its joined cell's furthest atom, of O, moved 0.61 Å; less sure, for charge in r²SCAN's own bands)", "in the same DFT with Mo₅Si₃ ending in Si₂, Mo₂Si at 1.0 Å, Mo₂ at 2.0 Å, which ranks 0.56 J/m² behind: electron barrier 0.46 eV, hole barrier 2.91 eV, dipole −0.57 eV and work of separation 0.97 J/m², with a bare work function of 4.89 eV for Mo₅Si₃ and Si–O nearest across (its joined cell's furthest atom, of O, moved 0.44 Å; less sure, for charge in r²SCAN's own bands)"], "bonding": "shortest distance across 1.98 Å (Mo–O, the film's atom first); contacts within 1.17 times their covalent radii and 0.7 Å of both atoms' shortest: Mo–O 8.8 per nm² at 1.98–2.23 Å", "structure": {"cell_A": [[-5.915, 4.587, 0.0], [-2.957, -9.175, 0.0], [0.0, 0.0, 46.08]], "symbols": "O Ti O O Ti O O Ti O O Ti O O Ti O O Ti O O Ti O O Ti O O Ti O O Ti O O Ti O O Ti O O Ti O O Ti O O Ti O O Ti O O Ti O O Ti O O Ti O O Ti O O Ti O O Ti O O Ti O O Ti O O Ti O O Ti O O Ti O O Ti O O Ti O O Ti O O Ti O O Ti O O Ti O O Ti O O Ti O O Ti O O Ti O O Ti O O Ti O O Ti O Si Si Mo Mo Si Mo Mo Mo Mo Si Si Mo Mo Si Mo Mo Si Si Mo Mo Si Mo Mo Mo Mo Si Si Mo Mo Si Mo Mo Si Si Mo Mo Si Mo Mo Mo Mo Si Si Mo Mo Si Mo Mo Si Si Mo Mo Si Mo Mo Mo Mo Si Si Mo Mo Si Mo Mo", "substrate_atoms": 120, "positions_from_the_learned_potential_A": [[-5.92, -2.87, 6.96], [-4.44, -2.38, 7.94], [-5.91, -1.17, 8.72], [-4.44, -3.58, 9.3], [-5.92, -4.62, 10.18], [-4.44, -0.85, 11.07], [-5.91, -3.14, 11.59], [-4.44, -2.29, 12.49], [-5.91, -1.4, 13.39], [-4.44, -3.69, 13.89], [-5.91, -4.59, 14.78], [-4.44, -0.9, 15.68], [-5.91, -3.19, 16.18], [-4.44, -2.29, 17.08], [-5.91, -1.4, 17.98], [-4.44, -3.69, 18.47], [-5.91, -4.59, 19.37], [-4.43, -0.88, 20.32], [-5.89, -3.2, 20.85], [-4.43, -2.29, 21.67], [-5.92, -1.32, 22.57], [-4.4, -3.53, 23.3], [-5.89, -4.59, 23.99], [-4.48, -0.7, 24.94], [-5.92, 1.71, 6.96], [-4.44, 2.21, 7.94], [-5.91, 3.41, 8.72], [-4.44, 1.0, 9.3], [-5.92, -0.03, 10.18], [-7.39, -5.44, 11.07], [-5.91, 1.45, 11.59], [-4.44, 2.29, 12.49], [-5.91, 3.19, 13.39], [-4.44, 0.9, 13.89], [-5.91, 0.0, 14.78], [-7.39, -5.49, 15.68], [-5.91, 1.4, 16.18], [-4.44, 2.29, 17.08], [-5.91, 3.19, 17.98], [-4.44, 0.9, 18.47], [-5.91, 0.0, 19.37], [-7.4, -5.44, 20.32], [-5.9, 1.42, 20.83], [-4.4, 2.34, 21.66], [-5.97, 3.3, 22.56], [-4.45, 1.15, 23.22], [-5.92, 0.04, 23.75], [-7.56, -5.21, 24.92], [-2.96, -2.87, 6.96], [-1.48, -2.38, 7.94], [-2.95, -1.17, 8.72], [-1.48, -3.58, 9.3], [-2.97, -4.62, 10.18], [-1.48, -0.85, 11.07], [-2.96, -3.14, 11.59], [-1.48, -2.29, 12.49], [-2.96, -1.4, 13.39], [-1.48, -3.69, 13.89], [-2.96, -4.59, 14.78], [-1.48, -0.9, 15.68], [-2.96, -3.19, 16.18], [-1.48, -2.29, 17.08], [-2.96, -1.4, 17.98], [-1.48, -3.69, 18.47], [-2.96, -4.59, 19.37], [-1.49, -0.87, 20.29], [-2.98, -3.18, 20.83], [-1.47, -2.3, 21.6], [-2.96, -1.3, 22.59], [-1.48, -3.51, 23.12], [-2.9, -4.66, 23.93], [-1.59, -0.59, 25.05], [-2.96, 1.71, 6.96], [-4.44, -6.96, 7.94], [-5.91, -5.76, 8.72], [-1.48, 1.0, 9.3], [-2.97, -0.03, 10.18], [-4.44, -5.44, 11.07], [-2.96, 1.45, 11.59], [-4.44, -6.88, 12.49], [-5.91, -5.98, 13.39], [-1.48, 0.9, 13.89], [-2.96, 0.0, 14.78], [-4.44, -5.49, 15.68], [-2.96, 1.4, 16.18], [-4.44, -6.88, 17.08], [-5.91, -5.98, 17.98], [-1.48, 0.9, 18.47], [-2.96, 0.0, 19.37], [-4.44, -5.45, 20.31], [-2.96, 1.43, 20.84], [-4.44, -6.82, 21.67], [-5.93, -5.85, 22.6], [-1.52, 1.11, 23.18], [-2.96, 0.0, 23.86], [-4.3, -5.58, 24.8], [-2.96, -7.46, 6.96], [-7.4, -2.38, 7.94], [-2.95, -5.76, 8.72], [-7.39, -3.58, 9.3], [-5.92, 4.55, 10.18], [-7.39, -0.85, 11.07], [-2.96, -7.72, 11.59], [-7.39, -2.29, 12.49], [-2.96, -5.98, 13.39], [-7.39, -3.69, 13.89], [0.0, 0.0, 14.78], [-7.39, -0.9, 15.68], [-2.96, -7.78, 16.18], [-7.39, -2.29, 17.08], [-2.96, -5.98, 17.98], [-7.39, -3.69, 18.47], [0.0, 0.0, 19.37], [-7.39, -0.88, 20.3], [-2.98, -7.76, 20.83], [-7.4, -2.34, 21.64], [-2.89, -5.87, 22.58], [-7.4, -3.53, 23.18], [-0.08, -0.02, 23.84], [-7.24, -0.41, 25.1], [-2.17, -5.28, 39.12], [-1.43, -2.98, 39.1], [-4.95, 2.06, 38.09], [-2.36, 1.15, 38.1], [-4.39, -0.69, 38.11], [-2.09, -1.48, 37.12], [-6.69, 0.1, 37.12], [-4.02, 0.45, 35.74], [-6.24, -6.42, 35.75], [-5.9, 2.37, 35.76], [-1.41, 0.84, 35.76], [-6.74, 0.12, 34.41], [-2.05, -1.5, 34.41], [-4.39, -0.69, 33.49], [-2.33, 1.14, 33.38], [-4.98, 2.07, 33.38], [-1.44, -2.98, 32.38], [-2.17, -5.27, 32.38], [-5.73, -0.22, 31.39], [-3.05, -1.15, 31.38], [-3.66, 1.59, 31.33], [-1.32, 0.81, 30.31], [-6.0, 2.4, 30.3], [-6.24, -6.43, 29.09], [-4.02, 0.45, 29.05], [-6.66, 0.05, 29.0], [-2.16, -1.43, 28.97], [-5.97, 2.32, 27.72], [-1.36, 0.86, 27.72], [-3.65, 1.61, 26.73], [-3.12, -0.99, 26.63], [-5.69, -0.33, 26.68], [-0.69, -0.69, 39.12], [-2.91, -7.57, 39.1], [-6.43, -2.53, 38.09], [-3.83, -3.44, 38.1], [-5.87, -5.28, 38.11], [-3.57, -6.07, 37.12], [-8.17, -4.49, 37.12], [-5.5, -4.13, 35.74], [-4.76, -1.83, 35.75], [-7.38, -2.22, 35.76], [-2.89, -3.75, 35.76], [-8.22, -4.47, 34.41], [-3.53, -6.08, 34.41], [-5.87, -5.28, 33.49], [-3.81, -3.44, 33.38], [-6.46, -2.52, 33.38], [-2.91, -7.57, 32.38], [-0.7, -0.69, 32.38], [-7.21, -4.81, 31.4], [-4.53, -5.74, 31.4], [-5.12, -2.96, 31.32], [-2.8, -3.77, 30.31], [-7.46, -2.18, 30.31], [-4.77, -1.84, 29.02], [-5.49, -4.13, 29.09], [-8.12, -4.53, 29.02], [-3.62, -6.02, 29.01], [-7.42, -2.24, 27.73], [-2.83, -3.7, 27.68], [-5.15, -3.03, 26.69], [-4.63, -5.65, 26.74], [-7.06, -4.92, 26.81]], "relaxed_positions_A": [[-5.92, -2.87, 6.96], [-4.44, -2.38, 7.94], [-5.91, -1.17, 8.72], [-4.44, -3.58, 9.3], [-5.92, -4.62, 10.18], [-4.44, -0.85, 11.07], [-5.91, -3.14, 11.59], [-4.44, -2.29, 12.49], [-5.91, -1.4, 13.39], [-4.44, -3.69, 13.89], [-5.91, -4.59, 14.78], [-4.44, -0.9, 15.68], [-5.91, -3.19, 16.18], [-4.44, -2.29, 17.08], [-5.91, -1.4, 17.98], [-4.44, -3.69, 18.47], [-5.91, -4.59, 19.37], [-4.43, -0.9, 20.3], [-5.89, -3.22, 20.84], [-4.46, -2.34, 21.69], [-5.91, -1.32, 22.57], [-4.41, -3.54, 23.32], [-5.89, -4.65, 24.05], [-4.43, -0.75, 24.91], [-5.92, 1.71, 6.96], [-4.44, 2.21, 7.94], [-5.91, 3.41, 8.72], [-4.44, 1.0, 9.3], [-5.92, -0.03, 10.18], [-7.39, -5.44, 11.07], [-5.91, 1.45, 11.59], [-4.44, 2.29, 12.49], [-5.91, 3.19, 13.39], [-4.44, 0.9, 13.89], [-5.91, 0.0, 14.78], [-7.39, -5.49, 15.68], [-5.91, 1.4, 16.18], [-4.44, 2.29, 17.08], [-5.91, 3.19, 17.98], [-4.44, 0.9, 18.47], [-5.91, 0.0, 19.37], [-7.4, -5.47, 20.28], [-5.9, 1.39, 20.81], [-4.38, 2.33, 21.64], [-5.96, 3.3, 22.53], [-4.43, 1.14, 23.21], [-5.92, 0.06, 23.74], [-7.64, -5.28, 24.9], [-2.96, -2.87, 6.96], [-1.48, -2.38, 7.94], [-2.95, -1.17, 8.72], [-1.48, -3.58, 9.3], [-2.97, -4.62, 10.18], [-1.48, -0.85, 11.07], [-2.96, -3.14, 11.59], [-1.48, -2.29, 12.49], [-2.96, -1.4, 13.39], [-1.48, -3.69, 13.89], [-2.96, -4.59, 14.78], [-1.48, -0.9, 15.68], [-2.96, -3.19, 16.18], [-1.48, -2.29, 17.08], [-2.96, -1.4, 17.98], [-1.48, -3.69, 18.47], [-2.96, -4.59, 19.37], [-1.49, -0.91, 20.26], [-2.98, -3.21, 20.82], [-1.47, -2.31, 21.58], [-2.95, -1.32, 22.56], [-1.48, -3.54, 23.11], [-2.9, -4.62, 24.04], [-1.62, -0.6, 25.03], [-2.96, 1.71, 6.96], [-4.44, -6.96, 7.94], [-5.91, -5.76, 8.72], [-1.48, 1.0, 9.3], [-2.97, -0.03, 10.18], [-4.44, -5.44, 11.07], [-2.96, 1.45, 11.59], [-4.44, -6.88, 12.49], [-5.91, -5.98, 13.39], [-1.48, 0.9, 13.89], [-2.96, 0.0, 14.78], [-4.44, -5.49, 15.68], [-2.96, 1.4, 16.18], [-4.44, -6.88, 17.08], [-5.91, -5.98, 17.98], [-1.48, 0.9, 18.47], [-2.96, 0.0, 19.37], [-4.44, -5.48, 20.28], [-2.95, 1.41, 20.82], [-4.43, -6.79, 21.7], [-5.94, -5.87, 22.59], [-1.53, 1.1, 23.18], [-2.95, -0.03, 23.83], [-4.3, -5.68, 24.7], [-2.96, -7.46, 6.96], [-7.4, -2.38, 7.94], [-2.95, -5.76, 8.72], [-7.39, -3.58, 9.3], [-5.92, 4.55, 10.18], [-7.39, -0.85, 11.07], [-2.96, -7.72, 11.59], [-7.39, -2.29, 12.49], [-2.96, -5.98, 13.39], [-7.39, -3.69, 13.89], [0.0, 0.0, 14.78], [-7.39, -0.9, 15.68], [-2.96, -7.78, 16.18], [-7.39, -2.29, 17.08], [-2.96, -5.98, 17.98], [-7.39, -3.69, 18.47], [0.0, 0.0, 19.37], [-7.39, -0.9, 20.27], [-2.98, -7.79, 20.83], [-7.44, -2.31, 21.67], [-2.89, -5.86, 22.59], [-7.4, -3.54, 23.19], [-0.04, 0.0, 23.79], [-7.19, -0.47, 25.07], [-2.15, -5.32, 39.08], [-1.41, -3.03, 39.06], [-4.93, 2.01, 38.06], [-2.33, 1.11, 38.06], [-4.37, -0.73, 38.08], [-2.07, -1.52, 37.09], [-6.67, 0.06, 37.08], [-4.0, 0.41, 35.71], [-6.22, -6.47, 35.71], [-5.88, 2.32, 35.72], [-1.39, 0.79, 35.72], [-6.72, 0.07, 34.38], [-2.03, -1.54, 34.38], [-4.37, -0.74, 33.45], [-2.31, 1.1, 33.34], [-4.96, 2.02, 33.34], [-1.42, -3.02, 32.35], [-2.15, -5.32, 32.34], [-5.72, -0.26, 31.34], [-3.02, -1.2, 31.34], [-3.64, 1.54, 31.29], [-1.28, 0.76, 30.24], [-5.99, 2.36, 30.24], [-6.22, -6.47, 29.06], [-4.01, 0.42, 29.0], [-6.62, 0.02, 28.95], [-2.18, -1.47, 28.94], [-6.0, 2.29, 27.71], [-1.33, 0.78, 27.7], [-3.66, 1.58, 26.71], [-3.11, -1.13, 26.58], [-5.61, -0.4, 26.64], [-0.67, -0.73, 39.08], [-2.89, -7.61, 39.06], [-6.41, -2.57, 38.06], [-3.81, -3.48, 38.06], [-5.85, -5.32, 38.08], [-3.55, -6.11, 37.09], [-8.15, -4.53, 37.08], [-5.48, -4.18, 35.71], [-4.74, -1.88, 35.71], [-7.36, -2.26, 35.72], [-2.87, -3.79, 35.72], [-8.19, -4.51, 34.38], [-3.51, -6.13, 34.38], [-5.85, -5.32, 33.45], [-3.78, -3.49, 33.34], [-6.44, -2.57, 33.34], [-2.89, -7.61, 32.35], [-0.68, -0.73, 32.34], [-7.21, -4.84, 31.34], [-4.49, -5.81, 31.35], [-5.11, -3.01, 31.29], [-2.77, -3.81, 30.27], [-7.48, -2.22, 30.24], [-4.76, -1.87, 29.01], [-5.47, -4.15, 29.07], [-8.08, -4.58, 28.93], [-3.64, -6.05, 28.93], [-7.43, -2.26, 27.73], [-2.79, -3.74, 27.66], [-5.12, -3.06, 26.68], [-4.64, -5.7, 26.65], [-6.98, -4.94, 26.73]], "largest_force_eV_per_A": 0.077}, "notes_on_the_results": {"warnings": ["The Fermi level has reached r²SCAN's own conduction band, whose carriers hold it back, so the barriers are less sure. The edges are read just behind the relaxed atoms."]}, "run_times": ["structure search with the learned potential PET-MAD and D3 (184 atoms): 286 s on 16 vCPUs (AMD EPYC).", "r²SCAN+rVV10 potentials and edges of a bulk crystal in our DFT code (6 atoms): 4 s on 16 vCPUs (AMD EPYC).", "HSE06 band edges of a bulk crystal in our DFT code (6 atoms): 6 s on 16 vCPUs (AMD EPYC).", "r²SCAN+rVV10 relaxation of a slab in our DFT code, 7 runs (64 to 184 atoms): 64 to 640 s each on 16 vCPUs (AMD EPYC, Intel Xeon).", "r²SCAN+rVV10 single point of a slab in our DFT code, 3 runs (184 atoms): 253 to 619 s each on 60 vCPUs (AMD EPYC, Intel Xeon).", "r²SCAN+rVV10 single point of a slab in our DFT code, 4 runs (64 to 120 atoms): 48 to 192 s each on 16 vCPUs (AMD EPYC, Intel Xeon)."]}